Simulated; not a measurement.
{"material": "P31c Si₃N₄(10-10) on F-43m GaAs(110)", "family": "junctions of semiconductors and insulators", "design": {"substrate": "GaAs", "film": "Si3N4 P31c", "fit": 1}, "method": "One abrupt interface between two stoichiometric slabs in vacuum, at 0 K, with the film strained to the substrate. Indices are on the axes of each space group's standard setting. Each crystal was relaxed beforehand in r²SCAN+rVV10 in VASP. The learned potential PET-MAD ranked its faces and endings, and with D3 chose the arrangement, and but for magnetic metals and some other magnets set the film's thinning and inner displacements and each slab's far face, which DFT holds as they are. r²SCAN+rVV10 in our DFT code (PAW, 480 eV, dipole correction) relaxed up to 6 Å on each side of the interface, and the same atoms of each slab alone, for up to three pairs of endings. The values are those of the pair with the highest work of separation less the cost of its two cuts, which is the potential's less what the bare slabs gain in DFT. Band edges are those of the unstrained bulk crystals in HSE06, plus any spin–orbit shift from r²SCAN in VASP, lined up by the atoms' potentials in each slab's middle, and followed to the interface along any field there.", "check_against_measurements": {"summary": "The valence offsets were compared with published measurements on 103 pairs, whatever face was measured, and the conduction offsets on 40, many of them derived from measured gaps. They were 0.91 and 0.93 eV off (root mean square). Half of the valence offsets were within 0.38 eV, but 19 missed by over 1 eV, and the worst by 3.9 eV. Sorted afterwards, those with a face that is said to be made neutral by a partly filled plane, or with a warning of a field, did no better than predicting no change, and those with a gap of over 6 eV were about 1.2 eV off. The work and the dipole are unchecked. About a fifth of the library was added after this comparison: most of its magnets, ordered alloys and semimetals, every crystal of over 24 atoms, and those with Pr, Nd or a noble gas.", "properties": {"valence offset": {"bar": "missed, with a mean error in a change of 0.92 eV, against a bar of 0.35 and 1.76 for predicting no change", "least_change_taken_as_resolved": "0.95 eV"}, "conduction offset": {"bar": "missed, with a mean error in a change of 0.70 eV, against a bar of 0.35 and 1.42 for predicting no change", "least_change_taken_as_resolved": "0.95 eV"}}}, "known_limit": "Our DFT code often warns that a k-mesh, which is shifted off Γ, lacks the crystal's symmetry. For 107 bulk crystals with that warning, the HSE06 gaps were within 0.1 eV of VASP's. Its effect on the slabs is untested.", "warnings": ["Only those faces of Si₃N₄ that have small cells were tried, so it may have one of lower energy.", "Nothing tests how far the two crystals would react in time, or whether this interface could be grown. Other faces, endings or oxygen contents can give very different values."], "caution": "Some of these results are doubtful; see the notes after them.", "substrate": {"formula": "GaAs", "space_group": "F-43m", "lattice_lengths_A": [5.65, 5.65, 5.65], "face": "(110)", "cells_in_the_ending": 1, "outer_planes_before_relaxing": "GaAs, GaAs at 2.0 Å", "on_the_relaxed_bare_face": "each element's outermost atom lies at a depth of 0.0 Å for As and 0.7 Å for Ga", "hse06_gap_eV": 1.31, "r2scan_rvv10_gap_without_spin_orbit_coupling_eV": 1.02, "spin_orbit_coupling_included": true, "bare_ionisation_energy_eV": 5.17, "bare_electron_affinity_eV": 3.86}, "film": {"formula": "Si3N4", "space_group": "P31c", "lattice_lengths_A": [7.744, 7.744, 5.614], "face": "(10-10)", "cells_in_the_ending": 1, "outer_planes_before_relaxing": "Si, SiN at 0.7 Å, N₄ at 1.2 Å, Si at 1.7 Å (the cut goes through a plane of Si₂, and leaves it partly filled, with Si)", "on_the_relaxed_bare_face": "each element's outermost atom lies at a depth of 0.0 Å for Si and 0.2 Å for N", "note": "The lattice lengths are the unstrained crystal's, and the bare levels the strained film's.", "hse06_gap_eV": 6.14, "r2scan_rvv10_gap_without_spin_orbit_coupling_eV": 5.31, "spin_orbit_coupling_included": false, "bare_ionisation_energy_eV": 6.74, "bare_electron_affinity_eV": 0.59}, "fit": "1 cell of Si₃N₄(10-10) on 2 of GaAs(110), with [0001] along [001], in 45.1 Å² and 132 atoms; the film is strained by +3.2% and +0.6% in the plane and −1.2% along its normal", "values": {"valence_offset_eV": -1.75, "conduction_offset_eV": 3.08, "work_of_separation_J_per_m2": 1.28, "shortest_distance_across_A": 1.98, "interface_dipole_eV": -0.18, "alignment": "straddling (type I), with the lower conduction edge in GaAs and the higher valence edge in GaAs"}, "standard_errors": {"work_of_separation_J_per_m2": 0.24, "valence_offset_eV": 0.37, "conduction_offset_eV": 0.37, "interface_dipole_eV": 0.97, "shortest_distance_across_A": 0.02}, "definitions": {"valence_offset_eV": "The film's valence edge less the substrate's.", "conduction_offset_eV": "The film's conduction edge less the substrate's.", "work_of_separation_J_per_m2": "The energy to part the interface into two relaxed slabs, with the film still strained.", "shortest_distance_across_A": "The shortest distance between an atom of the substrate and one of the film.", "interface_dipole_eV": "How far joining raises the film's levels against the substrate's, from where a common vacuum level puts them.", "standard_errors": "Rough allowances for tied endings, a field in a slab, charge in r²SCAN's bands or a semimetal's gap on the k-mesh. They aren't statistical, and leave out the method's own error."}, "search": ["the learned potential PET-MAD, with D3's dispersion, relaxed 32 placings of 2 pairs of endings, and has a work of separation of 1.25 J/m² for this one", "GaAs ends, before relaxing and in one cell of its face, in GaAs, GaAs at 2.0 Å", "Si₃N₄ ends, before relaxing and in one cell of its face, in Si, SiN at 0.7 Å, N₄ at 1.2 Å, Si at 1.7 Å (the cut goes through a plane of Si₂, and leaves it partly filled, with Si)"], "other_endings": ["in the same DFT with Si₃N₄ ending in N₂, Si₂N at 0.5 Å, Si at 1.1 Å, Si at 1.7 Å (the cut goes through a plane of N₄, and leaves it partly filled, with N₂), which ranks 0.04 J/m² behind: valence offset −2.50 eV, conduction offset +2.34 eV, dipole +1.76 eV and work of separation 1.77 J/m², with a bare ionisation energy of 9.43 eV for Si₃N₄ and N–Ga nearest across (its joined cell's furthest atom, of N, moved 1.33 Å; less sure, for states deep in a bare slab's gap and a rearranged joined cell)", "another pair of endings ties with the first, in this ranking or in the potential's alone, so its values could have come first"], "bonding": "shortest distance across 1.98 Å (N–Ga, the film's atom first); contacts within 1.17 times their covalent radii and 0.7 Å of both atoms' shortest: N–Ga 2.2 per nm² at 1.98 Å, Si–As 2.2 per nm² at 2.30 Å", "structure": {"cell_A": [[0.0, 5.65, 0.0], [-7.99, 0.0, 0.0], [0.0, 0.0, 56.0]], "symbols": "Ga As Ga As Ga As Ga As Ga As Ga As Ga As Ga As Ga As Ga As Ga As Ga As Ga As Ga As Ga As Ga As Ga As Ga As Ga As Ga As Ga As Ga As Ga As Ga As Si Si N N N N N Si Si Si Si N N N N N N Si Si Si Si N N N N N Si Si Si Si N N N N N Si Si Si Si N N N N N N Si Si Si Si N N N N N Si Si Si Si N N N N N Si Si Si Si N N N N N N Si Si Si Si N N N N N Si Si", "substrate_atoms": 48, "positions_from_the_learned_potential_A": [[-2.0, 2.42, 7.2], [-4.0, 1.23, 6.53], [-4.0, 0.01, 8.69], [-2.0, 4.25, 8.79], [-2.0, 2.81, 10.79], [-4.0, 1.39, 10.75], [-3.99, 0.0, 12.77], [-2.0, 4.24, 12.77], [-2.0, 2.82, 14.76], [-3.99, 1.41, 14.76], [-3.99, 0.0, 16.76], [-2.0, 4.24, 16.76], [-2.0, 2.82, 18.76], [-3.99, 1.41, 18.76], [-3.99, 0.0, 20.76], [-2.0, 4.24, 20.76], [-2.0, 2.82, 22.75], [-3.99, 1.41, 22.75], [-4.0, 0.04, 24.82], [-2.02, 4.27, 24.7], [-2.12, 2.95, 26.72], [-3.94, 1.34, 26.95], [-3.64, 5.6, 29.16], [-1.91, 3.95, 28.91], [-6.0, 2.42, 7.2], [-0.01, 1.23, 6.53], [-0.0, 0.01, 8.69], [-6.0, 4.25, 8.79], [-5.99, 2.81, 10.79], [-0.0, 1.39, 10.75], [-7.99, 0.0, 12.77], [-5.99, 4.24, 12.77], [-5.99, 2.82, 14.76], [0.0, 1.41, 14.76], [0.0, 0.0, 16.76], [-5.99, 4.24, 16.76], [-5.99, 2.82, 18.76], [-7.99, 1.41, 18.76], [-7.99, 0.0, 20.76], [-5.99, 4.24, 20.76], [-5.99, 2.82, 22.75], [0.0, 1.41, 22.75], [-7.97, 5.63, 24.72], [-5.97, 4.21, 24.76], [-5.93, 2.72, 26.73], [-0.08, 1.53, 26.63], [-0.15, 5.38, 28.16], [-5.95, 4.36, 28.51], [-6.73, 1.04, 49.47], [-5.13, 3.74, 48.85], [-6.44, 2.69, 49.33], [-5.87, 5.37, 49.02], [-3.62, 3.35, 49.2], [-0.38, 1.15, 49.02], [-1.02, 4.03, 48.66], [-7.97, 2.77, 48.41], [-0.89, 5.56, 47.91], [-5.93, 5.5, 47.2], [-2.63, 3.76, 47.94], [-2.49, 5.47, 47.26], [-5.22, 3.98, 47.05], [-7.56, 2.65, 46.75], [-7.57, 5.56, 46.74], [-5.04, 1.23, 46.75], [-2.39, 2.55, 46.63], [-3.31, 1.05, 46.34], [-5.91, 2.66, 46.23], [-0.92, 2.67, 45.69], [-7.9, 5.53, 45.07], [-0.86, 1.26, 44.68], [-0.81, 4.09, 44.7], [-3.56, 0.75, 44.61], [-5.82, 2.59, 44.52], [-6.36, 5.43, 44.21], [-5.17, 1.05, 43.97], [-2.18, 1.05, 43.59], [-6.17, 3.87, 43.4], [-1.17, 3.88, 43.02], [-2.36, 2.6, 42.78], [-1.83, 5.41, 42.47], [-7.56, 3.57, 42.38], [-4.78, 1.28, 42.29], [-4.86, 4.09, 42.26], [-3.87, 2.71, 41.89], [-4.91, 5.53, 41.29], [-1.89, 5.54, 40.74], [-7.33, 3.91, 40.7], [-6.48, 5.44, 40.49], [-1.02, 4.1, 40.2], [-3.54, 2.71, 40.18], [-3.55, 5.53, 40.19], [-1.03, 1.28, 40.16], [-6.48, 2.62, 39.87], [-7.33, 1.08, 39.67], [-1.89, 2.71, 39.62], [-4.91, 2.71, 39.08], [-3.87, 5.53, 38.48], [-4.86, 1.26, 38.11], [-4.78, 4.1, 38.08], [-7.56, 0.75, 37.98], [-1.82, 2.59, 37.89], [-2.37, 5.43, 37.59], [-1.18, 1.05, 37.35], [-6.17, 1.05, 36.97], [-2.18, 3.87, 36.77], [-5.17, 3.88, 36.39], [-6.36, 2.6, 36.15], [-5.78, 5.43, 35.86], [-3.54, 3.59, 35.71], [-0.83, 1.27, 35.67], [-0.87, 4.09, 35.67], [-7.9, 2.7, 35.3], [-0.92, 5.5, 34.67], [-5.86, 5.52, 34.14], [-3.3, 3.87, 33.98], [-2.38, 5.37, 33.66], [-5.02, 4.09, 33.62], [-7.56, 2.71, 33.63], [-7.53, 5.49, 33.66], [-5.14, 1.2, 33.33], [-2.48, 2.65, 33.02], [-2.61, 0.95, 32.38], [-5.92, 2.73, 33.14], [-0.82, 2.72, 32.4], [-7.92, 5.53, 31.99], [-1.0, 1.15, 31.69], [-0.3, 3.96, 31.34], [-3.68, 0.62, 31.03], [-5.85, 2.61, 31.4], [-6.42, 5.53, 31.15], [-5.23, 1.01, 31.55], [-6.66, 3.87, 30.64]], "relaxed_positions_A": [[-2.0, 2.42, 7.2], [-4.0, 1.23, 6.53], [-4.0, 0.01, 8.69], [-2.0, 4.25, 8.79], [-2.0, 2.81, 10.79], [-4.0, 1.39, 10.75], [-3.99, 0.0, 12.77], [-2.0, 4.24, 12.77], [-2.0, 2.82, 14.76], [-3.99, 1.41, 14.76], [-3.99, 0.0, 16.76], [-2.0, 4.24, 16.76], [-2.0, 2.82, 18.76], [-3.99, 1.41, 18.76], [-3.99, 0.0, 20.76], [-2.0, 4.24, 20.76], [-2.0, 2.82, 22.75], [-3.99, 1.41, 22.75], [-4.0, 0.03, 24.81], [-2.02, 4.27, 24.7], [-2.13, 2.95, 26.71], [-3.93, 1.33, 26.94], [-3.63, 5.61, 29.16], [-1.92, 3.94, 28.91], [-6.0, 2.42, 7.2], [-0.01, 1.23, 6.53], [-0.0, 0.01, 8.69], [-6.0, 4.25, 8.79], [-5.99, 2.81, 10.79], [-0.0, 1.39, 10.75], [-7.99, 0.0, 12.77], [-5.99, 4.24, 12.77], [-5.99, 2.82, 14.76], [0.0, 1.41, 14.76], [0.0, 0.0, 16.76], [-5.99, 4.24, 16.76], [-5.99, 2.82, 18.76], [-7.99, 1.41, 18.76], [-7.99, 0.0, 20.76], [-5.99, 4.24, 20.76], [-5.99, 2.82, 22.75], [0.0, 1.41, 22.75], [-7.98, 5.63, 24.73], [-5.97, 4.21, 24.76], [-5.92, 2.71, 26.73], [-0.08, 1.54, 26.65], [-0.15, 5.38, 28.18], [-5.94, 4.37, 28.5], [-6.74, 1.04, 49.48], [-5.13, 3.74, 48.86], [-6.44, 2.68, 49.35], [-5.87, 5.37, 49.04], [-3.62, 3.35, 49.21], [-0.38, 1.15, 49.04], [-1.02, 4.02, 48.67], [-7.97, 2.77, 48.43], [-0.89, 5.55, 47.92], [-5.93, 5.5, 47.21], [-2.63, 3.76, 47.96], [-2.49, 5.47, 47.27], [-5.22, 3.98, 47.06], [-7.56, 2.65, 46.76], [-7.58, 5.55, 46.76], [-5.04, 1.23, 46.76], [-2.39, 2.55, 46.65], [-3.31, 1.05, 46.36], [-5.91, 2.66, 46.24], [-0.92, 2.67, 45.7], [-7.9, 5.53, 45.08], [-0.86, 1.26, 44.69], [-0.81, 4.09, 44.71], [-3.56, 0.74, 44.62], [-5.82, 2.58, 44.53], [-6.36, 5.43, 44.23], [-5.17, 1.05, 43.99], [-2.18, 1.04, 43.61], [-6.17, 3.87, 43.41], [-1.18, 3.87, 43.03], [-2.36, 2.6, 42.8], [-1.83, 5.41, 42.49], [-7.56, 3.57, 42.4], [-4.78, 1.28, 42.3], [-4.86, 4.08, 42.28], [-3.87, 2.71, 41.9], [-4.91, 5.53, 41.3], [-1.89, 5.54, 40.75], [-7.33, 3.91, 40.71], [-6.48, 5.44, 40.5], [-1.03, 4.1, 40.22], [-3.55, 2.71, 40.2], [-3.55, 5.53, 40.2], [-1.03, 1.28, 40.18], [-6.49, 2.62, 39.89], [-7.33, 1.08, 39.68], [-1.89, 2.71, 39.64], [-4.91, 2.7, 39.1], [-3.87, 5.53, 38.5], [-4.86, 1.26, 38.12], [-4.78, 4.1, 38.09], [-7.56, 0.74, 37.99], [-1.82, 2.58, 37.91], [-2.37, 5.43, 37.6], [-1.18, 1.05, 37.36], [-6.17, 1.04, 36.98], [-2.18, 3.87, 36.79], [-5.17, 3.87, 36.41], [-6.36, 2.6, 36.17], [-5.78, 5.43, 35.87], [-3.55, 3.6, 35.73], [-0.83, 1.26, 35.68], [-0.87, 4.08, 35.68], [-7.9, 2.7, 35.31], [-0.92, 5.5, 34.68], [-5.87, 5.52, 34.15], [-3.3, 3.87, 33.99], [-2.38, 5.36, 33.66], [-5.01, 4.09, 33.63], [-7.56, 2.71, 33.64], [-7.53, 5.49, 33.67], [-5.14, 1.19, 33.32], [-2.47, 2.64, 33.03], [-2.61, 0.96, 32.39], [-5.92, 2.73, 33.15], [-0.82, 2.72, 32.41], [-7.91, 5.53, 31.99], [-1.0, 1.15, 31.69], [-0.29, 3.96, 31.36], [-3.68, 0.62, 31.03], [-5.85, 2.62, 31.4], [-6.42, 5.54, 31.14], [-5.23, 1.01, 31.55], [-6.66, 3.88, 30.63]], "largest_force_eV_per_A": 0.019}, "notes_on_the_results": {"warnings": ["Alone, the slab of Si₃N₄ has states deep in its gap, as a face that isn't fully reconstructed does. Its bare levels, the dipole and the work may therefore be far from a real surface's, and so may the line-up where the crystals hardly bond."]}, "run_times": ["structure search with the learned potential PET-MAD and D3 (132 atoms): 690 s on 16 vCPUs (AMD EPYC).", "r²SCAN+rVV10 potentials and edges of a bulk crystal in our DFT code, 2 runs (2 to 28 atoms): 8 to 9 s each on 16 vCPUs (AMD EPYC, Intel Xeon).", "HSE06 band edges of a bulk crystal in our DFT code, 2 runs (2 to 28 atoms): 11 to 12 s each on 16 vCPUs (AMD EPYC, Intel Xeon).", "r²SCAN+rVV10 relaxation of a slab in our DFT code, 5 runs (48 to 132 atoms): 38 to 302 s each on 16 vCPUs (AMD EPYC).", "r²SCAN+rVV10 single point of a slab in our DFT code, 5 runs (48 to 132 atoms): 37 to 404 s each on 16 vCPUs (AMD EPYC, Intel Xeon)."]}